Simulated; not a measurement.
{"reaction": "WCl4F + HF → WCl3F2 + HCl", "what": "Protolysis in the gas: the F of HF takes the place of Cl on W, and that leaves with its H.", "about": "One reaction of two uncharged molecules in the gas. The first is a precursor for atomic layer or chemical vapour deposition, a fragment of one or the product of its earlier exchanges, and the other a co-reactant, etchant, by-product or radical that it may meet. Such reactions run where doses overlap, and are only analogues of those on a surface. The reaction was listed by rule, so the same pair may react faster in another way, and its molecules may never have been made. Each is taken as a monomer, though some, such as BH3 and many of Al's, dimerise. Formulas show which atoms are joined, and no multiple bonds.", "method": {"program": "PySCF 2.15.1, in Gaussian basis sets with density fitting. Elements beyond Kr have scalar-relativistic core potentials, and lighter ones no relativity.", "search": "The learned potential OrbMol-v2 searched each molecule's shapes, conformers and spins. It sought the path from random guesses with the bonds half made, and by drawing the free molecules together, and followed each saddle down on both sides. Isomers of one complex are taken to interconvert freely.", "structures": "The lowest few forms of each molecule and the lowest path's saddles were relaxed in ωB97X-D3(BJ), in def2-TZVP with def2-SVP on C and H. So were that path's intermediates, and the reactants' complex and the deepest one where the potential binds them by over 34 kJ/mol, in one whole spin. That functional also gave the harmonic vibrations (by finite differences), the dipoles, the Mayer bond orders and the Hirshfeld charges, whose free atoms are spherical, spin-restricted Hartree–Fock ones.", "energies": "Single points on those structures in def2-TZVPD, with no counterpoise correction. ωB97M-V is the main method, and each molecule has the spin that is lowest in it. Open shells are unrestricted, and so is a singlet saddle, pair's complex or molecule with a partly filled d shell, where ωB97X-D3(BJ) finds that lower. Those states were tested for stability only in that functional, from which the others start. The d⁰ molecules of Cr, Ru and Os were tested too, unless a doubt says otherwise, but are taken as open shells only where all four functionals prefer that by 8 kJ/mol or more, since exact exchange favours it. Other singlet molecules are restricted and untested. r²SCAN has no exact exchange, and usually puts barriers too low. Spin–orbit coupling is left out, but for the levels of free O, OH and halogen atoms, which are from separate first-order PBE0 runs in our DFT code.", "CCSD(T)": "On restricted Hartree–Fock orbitals with a frozen core, in def2-TZVPP, plus MP2's change on going to def2-QZVPP. It isn't extrapolated to a complete basis. Transition metals' outer s and p shells, and the d shells of Ga to Br and In to I, are correlated in these valence bases with no counterpoise correction, which overbinds their saddles and complexes (by up to 26 kJ/mol, or 39%, in a few tests in MP2).", "thermal_terms": "Ideal gases at 1 bar, of rigid rotors with unscaled harmonic vibrations, each in one conformer. The entropy of modes under about 100 cm⁻¹ is damped by Grimme's formula. All the methods share these terms.", "rates": "Transition-state theory from the free reactants over each saddle, with Eckart's tunnelling. That is in series with their meeting, as hard spheres 5 Å across, and with the products' parting, by detailed balance with such a meeting (or for a single product, with its falling apart at kT/h). They're forward rates, in the limit of high pressure, with any complex in a steady state. An error of 10 kJ/mol changes one eightfold at 300 °C. The shared entropies' error can be tenfold too, and isn't in the spread."}, "known_errors": ["Against measurements on small molecules, ωB97M-V missed three of our five marks. Its reaction enthalpies are off by 7 kJ/mol on average (8%) in 27 cases with no transition metal, which passed, and by 20 (24%) in 14 with one, which missed. Its 16 rates of abstraction are off threefold on average, which passed. Its 12 other rates are off twentyfold, and their changes between like cases by 106%, which missed. The worst are its only two of transition metals: Ti(NMe2)4 with NH3 is ten million times too slow, for no known reason, and Fe(CO)4 with H2, which changes spin, 20,000 times too fast. Its 20 activation energies are off by 7 kJ/mol (42%), which missed. In that order CCSD(T), which lacks that Ti case, is off by 6%, 16%, elevenfold, eightfold and 21%. Four more cases have no calculated rate. Nearly all the rates are of silanes and germanes, and none is of Mo, W, Ru, Rh or Ir, nor of an exchange between centres, a silylation, an addition to an oxo or a transfer of O.", "In 47 random cases with a rate, most of them small, a separate search from other random starts gave one over ten times higher in 1 (2%), by 300,000 times, and over ten times lower in 2.", "DFT refines only the potential's lowest saddle for a stage, unless that fails. "], "molecules": {"WCl4F": {"spin": "doublet", "reacting_bonds": ["W–Cl 2.23 Å, order 1.25"], "charges_e": ["W +0.61"], "dipole_D": 0.4, "symmetry_number": 2}, "HF": {"spin": "singlet", "reacting_bonds": ["H–F 0.93 Å, order 0.97"], "dipole_D": 1.9, "symmetry_number": 1}, "WCl3F2": {"spin": "doublet", "reacting_bonds": ["W–F 1.82 Å, order 1.10"], "charges_e": ["W +0.70"], "dipole_D": 0.11, "symmetry_number": 2}, "HCl": {"spin": "singlet", "reacting_bonds": ["H–Cl 1.28 Å, order 0.99"], "dipole_D": 1.26, "symmetry_number": 1}}, "reaction_enthalpy_at_298_K_kJ_mol": {"ωB97M-V": -20.0, "PW6B95-D3(BJ)": -11.0, "PBE0-D3(BJ)": -8.5, "r²SCAN-D4": -19.2, "CCSD(T)": -11.5, "range": "11.5 kJ/mol, 82% of their mean size", "signs": "agree"}, "of_which_zero_point_kJ_mol": -3.9, "reaction_entropy_at_298_K_J_mol_K": 2.8, "ωB97M-V_reaction_free_energy_at_1_bar_kJ_mol": {"100 °C": -21.1, "200 °C": -21.5, "300 °C": -21.8, "400 °C": -22.2}, "paths": [{"whole_spin": "doublet", "tries": 216, "path": "The lowest found. A lower one may exist.", "stages": [{"saddle_between": "the reactants' complex and the products' complex, by descents in DFT", "imaginary_mode_cm-1": "623i", "enthalpy_over_the_free_reactants_at_298_K_kJ_mol": {"ωB97M-V": -4.6, "PW6B95-D3(BJ)": 1.3, "PBE0-D3(BJ)": -1.2, "r²SCAN-D4": -16.7, "CCSD(T)": 3.2, "range": "19.9 kJ/mol, of values near zero", "signs": "differ"}, "of_which_zero_point_kJ_mol": -3.1, "entropy_at_298_K_J_mol_K": -142.7, "parting": ["W–Cl 2.57 Å, order 0.51", "H–F 1.29 Å, order 0.31"], "forming": ["W–F 2.06 Å, order 0.54", "H–Cl 1.47 Å, order 0.62"], "charge_on_the_first_reactants_atoms_e": 0.05, "spin_on_them": 0.97, "structure_Å": "W 0.00 0.00 0.00; Cl 0.14 -1.55 -1.62; Cl 1.80 -0.65 1.16; Cl -2.41 0.29 -0.83; Cl 1.06 1.62 -1.15; F -0.64 1.17 1.26; F -1.31 -1.28 0.94; H -2.21 -0.72 0.21"}], "lowest_complexes_found": [{"what": "the products' complex", "enthalpy_over_the_free_reactants_at_298_K_kJ_mol": {"ωB97M-V": -57.8, "PW6B95-D3(BJ)": -46.0, "PBE0-D3(BJ)": -43.8, "r²SCAN-D4": -56.8, "range": "14.0 kJ/mol, 27% of their mean size", "signs": "agree"}, "entropy_at_298_K_J_mol_K": -127.7, "parting": ["W–Cl 2.68 Å, order 0.35", "H–F 3.26 Å, order 0.00"], "forming": ["W–F 1.83 Å, order 1.09", "H–Cl 1.29 Å, order 0.93"], "charge_on_the_first_reactants_atoms_e": 0.01, "spin_on_them": 1.0}, {"what": "the reactants' complex", "enthalpy_over_the_free_reactants_at_298_K_kJ_mol": {"ωB97M-V": -29.4, "PW6B95-D3(BJ)": -25.1, "PBE0-D3(BJ)": -22.5, "r²SCAN-D4": -31.5, "range": "9.0 kJ/mol, 33% of their mean size", "signs": "agree"}, "entropy_at_298_K_J_mol_K": -123.3, "parting": ["W–Cl 2.35 Å, order 0.94", "H–F 0.95 Å, order 0.89"], "forming": ["W–F 2.39 Å, order 0.21", "H–Cl 2.37 Å, order 0.06"], "charge_on_the_first_reactants_atoms_e": -0.14, "spin_on_them": 0.99}]}], "rates": {"°C": [100, 200, 300, 400], "log10_rate_constant_cm3_per_molecule_and_s": {"ωB97M-V": [-13.2, -13.2, -13.1, -13.0], "PW6B95-D3(BJ)": [-13.9, -13.7, -13.6, -13.4], "PBE0-D3(BJ)": [-13.6, -13.5, -13.3, -13.2], "r²SCAN-D4": [-11.5, -11.8, -12.0, -12.1], "CCSD(T)": [-14.2, -13.9, -13.8, -13.6], "range": [2.7, 2.1, 1.8, 1.5]}, "ωB97M-V_log10_chance_per_collision": [-3.9, -3.9, -3.9, -3.9], "ωB97M-V_limited_at_300_°C_by": "a saddle", "ωB97M-V_tunnelling_factor_at_the_highest_saddle": [1.0, 1.0, 1.0, 1.0]}, "doubts": ["An open 5d shell has strong spin–orbit coupling, which is left out, and can move these energies by tens of kJ/mol."], "run_times": ["search over shapes, conformers and spins, with the learned potential OrbMol-v2, 4 runs (2 to 6 atoms): 10 to 19 s each on 4 vCPUs (AMD EPYC).", "ωB97X-D3(BJ) relaxations and vibrations, and single points in four functionals, in PySCF, 2 runs (6 atoms): 2,186 to 2,379 s each on 16 vCPUs (AMD EPYC, Intel Xeon).", "ωB97X-D3(BJ) relaxations and vibrations, and single points in four functionals, in PySCF, 2 runs (2 atoms): 8 to 10 s each on 4 vCPUs (AMD EPYC).", "search for a reaction's path, with the learned potential OrbMol-v2, 2 runs (8 atoms): 82 to 277 s each on 16 vCPUs (AMD EPYC, Intel Xeon).", "ωB97X-D3(BJ) saddle search and vibrations, and single points in four functionals, in PySCF (8 atoms): 1,665 s on 8 vCPUs (AMD EPYC).", "ωB97X-D3(BJ) relaxation of a complex, its vibrations, and single points in four functionals, in PySCF, 2 runs (8 atoms): 1,177 to 1,505 s each on 8 vCPUs (AMD EPYC).", "CCSD(T) in a triple-zeta basis, and MP2 in that and a quadruple-zeta one, in PySCF (8 atoms): 6,967 s on 32 vCPUs (AMD EPYC).", "CCSD(T) in a triple-zeta basis, and MP2 in that and a quadruple-zeta one, in PySCF, 2 runs (6 atoms): 2,682 to 4,301 s each on 16 vCPUs (AMD EPYC, Intel Xeon).", "CCSD(T) in a triple-zeta basis, and MP2 in that and a quadruple-zeta one, in PySCF, 2 runs (2 atoms): 4 s each on 4 vCPUs (AMD EPYC)."]}